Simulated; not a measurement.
{"series": "On α-AlF₃(01-12) with one added AlF₃ unit, one Al atom takes one CH₃CN after another", "what_changes": "their number", "about": "These values are gathered from the members' own records, and the series may have further members that aren't given here. A pair of members is compared in the methods that have both. The methods disagree on it if two put it in opposite orders, each by more than any stated margin, and it's otherwise too close to tell if one is within that margin. Signs are counted likewise. A percentage is null where the mean size is within the margin. Agreement between methods doesn't show that they're right.", "quantities": [{"quantity": "the energy to take up the last ligand, in eV", "methods_and_checks": ["A model of a step in thermal atomic layer etching. Materials and reagents are varied systematically, so this pair needn't be a known or workable etch. Each value is the energy of its equation's right side less the left, so a large positive one is a very unfavourable step. What isn't in square brackets is a gas. Each gas is the one written molecule, though some would condense or form dimers, as those of Al and Ga do strongly. Plane-wave PAW DFT, with no zero-point terms. Learned potentials proposed the structures, r²SCAN+rVV10 converged them, and any other method is a single point on those. RPBE has no dispersion term, so can put a state that dispersion binds, as it does a large adsorbed molecule, far too high. This sort of step hasn't been checked against measurements on surfaces. With two or more ligands on the atom, one search alone can miss a far lower form. "], "members": [{"member": "1", "note": "[surface] + CH₃CN → [Al with 1 CH₃CN]. By a learned potential, the surface with 1 CH₃CN on its Al atom is metastable by about 0.8 eV.", "r²SCAN+rVV10": -1.15, "HSE06-D3(BJ)": -1.07, "rev-vdW-DF2": -1.13, "RPBE": -0.63, "ωB97M-V": -1.1}, {"member": "2", "note": "[Al with 1 CH₃CN] + CH₃CN → [Al with 2 CH₃CN]. By a learned potential, the surface with 2 CH₃CN on its Al atom is metastable by about 0.9 eV.", "r²SCAN+rVV10": -1.36, "HSE06-D3(BJ)": -1.31, "rev-vdW-DF2": -1.24, "RPBE": -0.79, "ωB97M-V": -1.29}], "agreement": {"margin": 0.03, "all methods but RPBE": {"on_each_member's_sign": {"agree": 2, "disagree": 0}, "on_each_pair's_order": {"agree": 1, "disagree": 0}}, "all methods": {"on_each_member's_sign": {"agree": 2, "disagree": 0}, "on_each_pair's_order": {"agree": 1, "disagree": 0}}, "HSE06-D3(BJ) against r²SCAN+rVV10": {"on_each_member's_sign": {"agree": 2, "disagree": 0}, "on_each_pair's_order": {"agree": 1, "disagree": 0}, "mean_difference": 0.065, "mean_absolute_difference_as_percent_of_the_mean_size": 5.2, "mean_absolute_difference_in_changes_between_members_as_percent_of_their_mean_size": 14.3}, "rev-vdW-DF2 against r²SCAN+rVV10": {"on_each_member's_sign": {"agree": 2, "disagree": 0}, "on_each_pair's_order": {"agree": 1, "disagree": 0}, "mean_difference": 0.07, "mean_absolute_difference_as_percent_of_the_mean_size": 5.6, "mean_absolute_difference_in_changes_between_members_as_percent_of_their_mean_size": 47.6}, "ωB97M-V against r²SCAN+rVV10": {"on_each_member's_sign": {"agree": 2, "disagree": 0}, "on_each_pair's_order": {"agree": 1, "disagree": 0}, "mean_difference": 0.06, "mean_absolute_difference_as_percent_of_the_mean_size": 4.8, "mean_absolute_difference_in_changes_between_members_as_percent_of_their_mean_size": 9.5}, "RPBE against r²SCAN+rVV10": {"on_each_member's_sign": {"agree": 2, "disagree": 0}, "on_each_pair's_order": {"agree": 1, "disagree": 0}, "mean_difference": 0.545, "mean_absolute_difference_as_percent_of_the_mean_size": 43.4, "mean_absolute_difference_in_changes_between_members_as_percent_of_their_mean_size": 23.8}}}, {"quantity": "the energy for the atom to leave with its ligands, in eV", "methods_and_checks": ["A model of a step in thermal atomic layer etching. Materials and reagents are varied systematically, so this pair needn't be a known or workable etch. Each value is the energy of its equation's right side less the left, so a large positive one is a very unfavourable step. What isn't in square brackets is a gas. Each gas is the one written molecule, though some would condense or form dimers, as those of Al and Ga do strongly. Plane-wave PAW DFT, with no zero-point terms. Learned potentials proposed the structures, r²SCAN+rVV10 converged them, and any other method is a single point on those. RPBE has no dispersion term, so can put a state that dispersion binds, as it does a large adsorbed molecule, far too high. This sort of step hasn't been checked against measurements on surfaces. With two or more ligands on the atom, one search alone can miss a far lower form. "], "members": [{"member": "1", "note": "[Al with 1 CH₃CN] → [vacancy] + AlF₃(CH₃CN). By a learned potential, the surface with 1 CH₃CN on its Al atom is metastable by about 0.8 eV.", "r²SCAN+rVV10": 3.17, "HSE06-D3(BJ)": 2.83, "rev-vdW-DF2": 2.63, "RPBE": 1.31, "ωB97M-V": 3.02}, {"member": "2", "note": "[Al with 2 CH₃CN] → [vacancy] + AlF₃(CH₃CN)₂. By a learned potential, the surface with 2 CH₃CN on its Al atom is metastable by about 0.9 eV.", "r²SCAN+rVV10": 4.06, "HSE06-D3(BJ)": 3.74, "rev-vdW-DF2": 3.5, "RPBE": 1.92, "ωB97M-V": 3.89}], "agreement": {"margin": 0.03, "all methods but RPBE": {"on_each_member's_sign": {"agree": 2, "disagree": 0}, "on_each_pair's_order": {"agree": 1, "disagree": 0}}, "all methods": {"on_each_member's_sign": {"agree": 2, "disagree": 0}, "on_each_pair's_order": {"agree": 1, "disagree": 0}}, "HSE06-D3(BJ) against r²SCAN+rVV10": {"on_each_member's_sign": {"agree": 2, "disagree": 0}, "on_each_pair's_order": {"agree": 1, "disagree": 0}, "mean_difference": -0.33, "mean_absolute_difference_as_percent_of_the_mean_size": 9.1, "mean_absolute_difference_in_changes_between_members_as_percent_of_their_mean_size": 2.2}, "rev-vdW-DF2 against r²SCAN+rVV10": {"on_each_member's_sign": {"agree": 2, "disagree": 0}, "on_each_pair's_order": {"agree": 1, "disagree": 0}, "mean_difference": -0.55, "mean_absolute_difference_as_percent_of_the_mean_size": 15.2, "mean_absolute_difference_in_changes_between_members_as_percent_of_their_mean_size": 2.2}, "ωB97M-V against r²SCAN+rVV10": {"on_each_member's_sign": {"agree": 2, "disagree": 0}, "on_each_pair's_order": {"agree": 1, "disagree": 0}, "mean_difference": -0.16, "mean_absolute_difference_as_percent_of_the_mean_size": 4.4, "mean_absolute_difference_in_changes_between_members_as_percent_of_their_mean_size": 2.2}, "RPBE against r²SCAN+rVV10": {"on_each_member's_sign": {"agree": 2, "disagree": 0}, "on_each_pair's_order": {"agree": 1, "disagree": 0}, "mean_difference": -2.0, "mean_absolute_difference_as_percent_of_the_mean_size": 55.3, "mean_absolute_difference_in_changes_between_members_as_percent_of_their_mean_size": 31.5}}}, {"quantity": "the energy of the whole removal from this site, in eV", "methods_and_checks": ["A model of a step in thermal atomic layer etching. Materials and reagents are varied systematically, so this pair needn't be a known or workable etch. Each value is the energy of its equation's right side less the left, so a large positive one is a very unfavourable step. What isn't in square brackets is a gas. Each gas is the one written molecule, though some would condense or form dimers, as those of Al and Ga do strongly. Plane-wave PAW DFT, with no zero-point terms. Learned potentials proposed the structures, r²SCAN+rVV10 converged them, and any other method is a single point on those. RPBE has no dispersion term, so can put a state that dispersion binds, as it does a large adsorbed molecule, far too high. This sort of step hasn't been checked against measurements on surfaces. With two or more ligands on the atom, one search alone can miss a far lower form. "], "members": [{"member": "1", "note": "[surface] + CH₃CN → [vacancy] + AlF₃(CH₃CN).", "r²SCAN+rVV10": 2.02, "HSE06-D3(BJ)": 1.76, "rev-vdW-DF2": 1.5, "RPBE": 0.67, "ωB97M-V": 1.92}, {"member": "2", "note": "[surface] + 2 CH₃CN → [vacancy] + AlF₃(CH₃CN)₂.", "r²SCAN+rVV10": 1.55, "HSE06-D3(BJ)": 1.35, "rev-vdW-DF2": 1.13, "RPBE": 0.5, "ωB97M-V": 1.5}], "agreement": {"margin": 0.03, "all methods but RPBE": {"on_each_member's_sign": {"agree": 2, "disagree": 0}, "on_each_pair's_order": {"agree": 1, "disagree": 0}}, "all methods": {"on_each_member's_sign": {"agree": 2, "disagree": 0}, "on_each_pair's_order": {"agree": 1, "disagree": 0}}, "HSE06-D3(BJ) against r²SCAN+rVV10": {"on_each_member's_sign": {"agree": 2, "disagree": 0}, "on_each_pair's_order": {"agree": 1, "disagree": 0}, "mean_difference": -0.23, "mean_absolute_difference_as_percent_of_the_mean_size": 12.9, "mean_absolute_difference_in_changes_between_members_as_percent_of_their_mean_size": 12.8}, "rev-vdW-DF2 against r²SCAN+rVV10": {"on_each_member's_sign": {"agree": 2, "disagree": 0}, "on_each_pair's_order": {"agree": 1, "disagree": 0}, "mean_difference": -0.47, "mean_absolute_difference_as_percent_of_the_mean_size": 26.3, "mean_absolute_difference_in_changes_between_members_as_percent_of_their_mean_size": 21.3}, "ωB97M-V against r²SCAN+rVV10": {"on_each_member's_sign": {"agree": 2, "disagree": 0}, "on_each_pair's_order": {"agree": 1, "disagree": 0}, "mean_difference": -0.075, "mean_absolute_difference_as_percent_of_the_mean_size": 4.2, "mean_absolute_difference_in_changes_between_members_as_percent_of_their_mean_size": 10.6}, "RPBE against r²SCAN+rVV10": {"on_each_member's_sign": {"agree": 2, "disagree": 0}, "on_each_pair's_order": {"agree": 1, "disagree": 0}, "mean_difference": -1.2, "mean_absolute_difference_as_percent_of_the_mean_size": 67.2, "mean_absolute_difference_in_changes_between_members_as_percent_of_their_mean_size": 63.8}}}, {"quantity": "the energy of the whole removal from the bulk crystal, in eV", "methods_and_checks": ["A model of a step in thermal atomic layer etching. Materials and reagents are varied systematically, so this pair needn't be a known or workable etch. Each value is the energy of its equation's right side less the left, so a large positive one is a very unfavourable step. What isn't in square brackets is a gas. Each gas is the one written molecule, though some would condense or form dimers, as those of Al and Ga do strongly. Plane-wave PAW DFT, with no zero-point terms. Learned potentials proposed the structures, r²SCAN+rVV10 converged them, and any other method is a single point on those. RPBE has no dispersion term, so can put a state that dispersion binds, as it does a large adsorbed molecule, far too high. This sort of step hasn't been checked against measurements on surfaces. With two or more ligands on the atom, one search alone can miss a far lower form. "], "members": [{"member": "1", "note": "[Al's share of the crystal] + CH₃CN → AlF₃(CH₃CN).", "r²SCAN+rVV10": 1.93, "HSE06-D3(BJ)": 1.7, "rev-vdW-DF2": 1.48, "RPBE": 0.67, "ωB97M-V": 1.85}, {"member": "2", "note": "[Al's share of the crystal] + 2 CH₃CN → AlF₃(CH₃CN)₂.", "r²SCAN+rVV10": 1.47, "HSE06-D3(BJ)": 1.3, "rev-vdW-DF2": 1.1, "RPBE": 0.49, "ωB97M-V": 1.43}], "agreement": {"margin": 0.03, "all methods but RPBE": {"on_each_member's_sign": {"agree": 2, "disagree": 0}, "on_each_pair's_order": {"agree": 1, "disagree": 0}}, "all methods": {"on_each_member's_sign": {"agree": 2, "disagree": 0}, "on_each_pair's_order": {"agree": 1, "disagree": 0}}, "HSE06-D3(BJ) against r²SCAN+rVV10": {"on_each_member's_sign": {"agree": 2, "disagree": 0}, "on_each_pair's_order": {"agree": 1, "disagree": 0}, "mean_difference": -0.2, "mean_absolute_difference_as_percent_of_the_mean_size": 11.8, "mean_absolute_difference_in_changes_between_members_as_percent_of_their_mean_size": 13.0}, "rev-vdW-DF2 against r²SCAN+rVV10": {"on_each_member's_sign": {"agree": 2, "disagree": 0}, "on_each_pair's_order": {"agree": 1, "disagree": 0}, "mean_difference": -0.41, "mean_absolute_difference_as_percent_of_the_mean_size": 24.1, "mean_absolute_difference_in_changes_between_members_as_percent_of_their_mean_size": 17.4}, "ωB97M-V against r²SCAN+rVV10": {"on_each_member's_sign": {"agree": 2, "disagree": 0}, "on_each_pair's_order": {"agree": 1, "disagree": 0}, "mean_difference": -0.06, "mean_absolute_difference_as_percent_of_the_mean_size": 3.5, "mean_absolute_difference_in_changes_between_members_as_percent_of_their_mean_size": 8.7}, "RPBE against r²SCAN+rVV10": {"on_each_member's_sign": {"agree": 2, "disagree": 0}, "on_each_pair's_order": {"agree": 1, "disagree": 0}, "mean_difference": -1.12, "mean_absolute_difference_as_percent_of_the_mean_size": 65.9, "mean_absolute_difference_in_changes_between_members_as_percent_of_their_mean_size": 60.9}}}]}